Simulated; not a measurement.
{"formula": "LaPtH5", "space_group": "C2/c", "property": "Bader charges", "method": {"name": "r²SCAN, with Bader's analysis of the density", "program": "our DFT code", "known_error": "In our tests on over 100 crystals, our DFT code's and VASP's mean charges of an element differed by 0.01 e in the median, and by about 0.3 e at most, in perchlorates, where our DFT code's match a calculation with all the electrons."}, "notes": ["Sites are numbered by element in the order of the structure's list, and are given only where an element's atoms differ by 0.05 e or more.", "A Bader charge is not an oxidation state: in a salt it's usually smaller, and in an alloy it also counts how the atoms share the space.", "Our own script averages the atoms' charges, and gives any maximum of the density on a bond between two like atoms of a non-metal or metalloid to those atoms.", "Electrons between the atoms, as in an electride, count as an atom's unless the density has a maximum there.", "The values leave out spin–orbit coupling."], "structure": {"cell": {"a": 8.203, "b": 4.73, "c": 8.193, "beta": 111.32}, "sites": [["La", "4c", 0.25, 0.25, 0], ["Pt", "4e", 0, 0.2513, 0.25], ["H", "4e", 0, 0.6258, 0.25], ["H", "8f", 0.0477, 0.2306, 0.4624], ["H", "8f", 0.2121, 0.2284, 0.2974]], "relaxed_in": "r²SCAN", "starting_structure": "a guess, made by putting other elements into another crystal's structure, and relaxing or resizing it with learned potentials"}, "values": {"mean_charges_e": {"La": 1.93, "Pt": -0.35, "H": -0.32}, "charges_of_unlike_sites_e": {"H1": -0.38, "H2": -0.3, "H3": -0.3}, "mean_basin_volumes_Å3": {"La": 20.6, "Pt": 21.7, "H": 6.4}}, "ground_state": {"method": "r²SCAN", "program": "our DFT code", "energy_above_hull_meV_per_atom": 0, "magnetic_order": "none"}, "run_times": {"this_property": ["Our DFT code, r²SCAN single point with Bader charges (14 atoms, 576 k-points): 7 s on 16 vCPUs (Intel Xeon)."]}}